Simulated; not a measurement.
{"material": "P-6m2 WN(10-12) on Amm2 BaTiO₃(100)", "family": "metals on semiconductors and insulators", "design": {"substrate": "BaTiO3 Amm2", "film": "WN", "fit": 1}, "method": "One abrupt interface between two stoichiometric slabs in vacuum, at 0 K, with the film strained to the substrate. Indices are on the axes of each space group's standard setting. Each crystal was relaxed beforehand in r²SCAN+rVV10 in VASP. The learned potential PET-MAD ranked its faces and endings, and with D3 chose the arrangement, and but for magnetic metals and some other magnets set the film's thinning and inner displacements and each slab's far face, which DFT holds as they are. r²SCAN+rVV10 in our DFT code (PAW, 480 eV, dipole correction) relaxed up to 6 Å on each side of the interface, and the same atoms of each slab alone, for up to three pairs of endings. The values are those of the pair with the highest work of separation less the cost of its two cuts, which is the potential's less what the bare slabs gain in DFT. Band edges are those of the unstrained bulk crystals in HSE06, plus any spin–orbit shift from r²SCAN in VASP, lined up by the atoms' potentials in each slab's middle, and followed to the interface along any field there.", "check_against_measurements": {"summary": "The barriers were compared with published measurements on 249 pairs, whatever face was measured and with a pair's two barriers related by its measured gap, and were 0.45 eV off for electrons and 0.53 for holes (root mean square), with the largest misses on wide gaps. Their differences between two substrates under one metal beat predicting none, though for electrons only narrowly without the gaps of over 5 eV, but those between two metals on one substrate didn't: they were 0.44 eV off against 0.38, though 70% of those measured at 0.2 eV or more had the right sign. The works were compared with those of 62 pairs, mostly from liquid drops on ceramics or glass and then raised by 28% (the median by which the solid metals' calculated surface energies exceed their liquids' measured surface tensions), and were 0.76 J/m² too high on average, most of all on nitrides, SiC and diamond, and their differences were worse than predicting none (1.04 against 0.54 J/m²). The dipole is unchecked. Where two metals' barriers were calculated to differ by 0.65 eV or more, the measured difference was typically a third of that, so a ranking of metals is the calculation's, and may not hold in real contacts. The 25 electron barriers that were calculated at 0.6 eV or less, with 1.5 eV or more for holes, were 0.5 eV too low on average. About a fifth of the library was added after this comparison: most of its magnets, ordered alloys and semimetals, every crystal of over 24 atoms, and those with Pr, Nd or a noble gas. Eleven electron barriers with those metals, seven of them Cr's, were then 0.77 eV off, or 0.43 without Cr on BN, which was 2.2 eV too low. Three more were stopped unfinished.", "properties": {"electron barrier": {"bar": "missed, with an error in a change of substrate of 0.63 eV, against a bar of 0.40 and 1.31 for predicting no change", "least_change_taken_as_resolved": "0.65 eV"}, "hole barrier": {"bar": "missed, with an error in a change of substrate of 0.80 eV, against a bar of 0.40 and 1.71 for predicting no change", "least_change_taken_as_resolved": "0.8 eV"}}, "failed": {"a barrier's change between two metals on one substrate": "an error of 0.44 eV, against a bar of 0.40 and 0.38 for predicting no change", "work of separation": "an error in a change of 1.04 J/m², against a bar of 0.45 and 0.54 for predicting no change"}}, "known_limit": "Against measurements of liquid metals on crystals with a gap, this method's works of separation did worse than predicting no change. They are those of ideal, clean faces, and can be many times the measured ones, above all on diamond, SiC and nitrides.", "warnings": ["Nothing tests how far the two crystals would react in time, or whether this interface could be grown. Other faces, endings or oxygen contents can give very different values."], "caution": "Some of these results are doubtful; see the notes after them.", "substrate": {"formula": "BaTiO3", "space_group": "Amm2", "lattice_lengths_A": [3.972, 5.668, 5.683], "face": "(100)", "cells_in_the_ending": 1, "outer_planes_before_relaxing": "TiO₂, BaO at 2.0 Å", "on_the_relaxed_bare_face": "each element's outermost atom lies at a depth of 0.0 Å for O, 0.1 Å for Ti and 1.9 Å for Ba", "hse06_gap_eV": 3.52, "r2scan_rvv10_gap_without_spin_orbit_coupling_eV": 2.44, "spin_orbit_coupling_included": true, "bare_ionisation_energy_eV": 7.52, "bare_electron_affinity_eV": 4.0}, "film": {"formula": "WN", "space_group": "P-6m2", "lattice_lengths_A": [2.845, 2.845, 2.888], "face": "(10-12)", "cells_in_the_ending": 1, "outer_planes_before_relaxing": "W, N at 0.8 Å, W at 1.2 Å, N at 2.1 Å", "on_the_relaxed_bare_face": "each element's outermost atom lies at a depth of 0.0 Å for W and 0.7 Å for N", "note": "The lattice lengths are the unstrained crystal's, and the bare levels the strained film's.", "bare_work_function_eV": 4.4}, "fit": "2 cells of WN(10-12) on 2 of BaTiO₃(100), with [1-210] along [010], in 32.2 Å² and 90 atoms; the film is strained by −0.4% and −0.5% in the plane and +0.6% along its normal", "values": {"electron_barrier_eV": 0.42, "hole_barrier_eV": 3.1, "work_of_separation_J_per_m2": 2.97, "shortest_distance_across_A": 1.93, "interface_dipole_eV": -0.02}, "standard_errors": {"electron_barrier_eV": 0.2, "hole_barrier_eV": 0.2, "interface_dipole_eV": 0.2}, "definitions": {"electron_barrier_eV": "The substrate's conduction edge less the Fermi level.", "hole_barrier_eV": "The Fermi level less the substrate's valence edge.", "work_of_separation_J_per_m2": "The energy to part the interface into two relaxed slabs, with the film still strained.", "shortest_distance_across_A": "The shortest distance between an atom of the substrate and one of the film.", "interface_dipole_eV": "How far joining raises the film's levels against the substrate's, from where a common vacuum level puts them.", "standard_errors": "Rough allowances for tied endings, a field in a slab, charge in r²SCAN's bands or a semimetal's gap on the k-mesh. They aren't statistical, and leave out the method's own error."}, "search": ["the learned potential PET-MAD, with D3's dispersion, relaxed 32 placings of 2 pairs of endings, and has a work of separation of 3.10 J/m² for this one", "BaTiO₃ ends, before relaxing and in one cell of its face, in TiO₂, BaO at 2.0 Å", "WN ends, before relaxing and in one cell of its face, in W, N at 0.8 Å, W at 1.2 Å, N at 2.1 Å"], "other_endings": ["in the same DFT with BaTiO₃ ending in BaO, TiO₂ at 2.0 Å, which ranks 1.32 J/m² behind: electron barrier 0.21 eV, hole barrier 3.31 eV, dipole +3.80 eV and work of separation 1.65 J/m², with a bare ionisation energy of 3.91 eV for BaTiO₃ and W–O nearest across (its joined cell's furthest atom, of W, moved 0.93 Å; less sure, for charge in r²SCAN's own bands and the start of a reaction or of mixing)"], "bonding": "shortest distance across 1.93 Å (W–O, the film's atom first); contacts within 1.17 times their covalent radii and 0.7 Å of both atoms' shortest: W–O 6.2 per nm² at 1.93 Å, W–Ti 3.1 per nm² at 3.21 Å", "structure": {"cell_A": [[-4.003, 4.013, 0.0], [-4.024, -4.013, 0.0], [0.0, 0.0, 44.8]], "symbols": "Ba O Ti O O Ba O Ti O O Ba O Ti O O Ba O Ti O O Ba O Ti O O Ba O Ti O O Ba O Ti O O Ba O Ti O O Ba O Ti O O Ba O Ti O O N W N W N W N W N W N W N W N W N W N W N W N W N W N W N W N W N W N W N W N W", "substrate_atoms": 50, "positions_from_the_learned_potential_A": [[-4.01, -0.0, 6.68], [-5.97, -1.95, 6.63], [-2.03, 1.97, 8.53], [-1.97, 0.07, 8.54], [-3.94, 2.05, 8.54], [-4.01, 0.0, 10.58], [-5.97, -1.95, 10.57], [-2.04, 1.97, 12.54], [-1.96, 0.08, 12.54], [-3.93, 2.06, 12.54], [-4.01, 0.01, 14.52], [-5.97, -1.95, 14.52], [-2.04, 1.97, 16.51], [-1.96, 0.08, 16.51], [-3.93, 2.06, 16.51], [-4.01, 0.01, 18.5], [-5.97, -1.95, 18.5], [-2.04, 1.97, 20.42], [-1.95, 0.1, 20.5], [-3.91, 2.06, 20.5], [-4.02, -0.01, 22.46], [-5.95, -1.93, 22.48], [-2.08, 1.92, 24.35], [-1.95, 0.05, 24.38], [-3.96, 2.06, 24.37], [-8.02, -0.0, 6.68], [-1.96, -1.95, 6.63], [-6.04, 1.97, 8.53], [-5.98, 0.07, 8.54], [-3.95, -1.97, 8.54], [-8.02, 0.0, 10.58], [-1.96, -1.95, 10.57], [-6.06, 1.97, 12.54], [-5.97, 0.08, 12.54], [-3.94, -1.96, 12.54], [-8.02, 0.01, 14.52], [-5.96, 2.06, 14.52], [-6.06, 1.97, 16.51], [-5.97, 0.08, 16.51], [-3.94, -1.96, 16.51], [-8.02, 0.01, 18.5], [-5.96, 2.06, 18.5], [-6.05, 1.97, 20.46], [-5.96, 0.09, 20.48], [-3.93, -1.95, 20.48], [-7.97, 0.05, 22.44], [-1.99, -1.98, 22.48], [-5.85, 2.17, 24.46], [-6.02, 0.03, 24.5], [-3.99, -1.99, 24.5], [-3.44, -1.4, 38.17], [-1.63, -1.6, 37.43], [-0.15, -0.14, 37.0], [-6.19, -0.15, 36.38], [-2.64, -0.62, 35.8], [-0.63, -0.61, 35.03], [-3.16, -3.14, 34.69], [-5.16, 0.87, 33.82], [-1.63, 0.39, 33.4], [-3.64, -3.62, 32.58], [-2.13, -2.11, 32.16], [-4.13, 1.9, 31.33], [-4.64, -2.62, 30.91], [-2.62, -2.6, 30.11], [-1.1, -1.09, 29.69], [-3.13, 2.89, 28.8], [-3.65, -1.64, 28.52], [-1.65, -1.64, 27.61], [-0.16, -0.16, 27.21], [-6.04, -0.06, 26.42], [-5.44, 0.6, 38.17], [-3.63, 0.4, 37.43], [-2.16, 1.87, 37.0], [-4.19, -2.16, 36.38], [-4.64, 1.39, 35.8], [-2.63, 1.4, 35.03], [-5.17, -1.14, 34.69], [-3.16, -1.14, 33.82], [-3.63, 2.39, 33.4], [-5.64, -1.61, 32.58], [-4.13, -0.1, 32.16], [-2.13, -0.11, 31.33], [-6.64, -0.61, 30.91], [-4.62, -0.6, 30.1], [-3.11, 0.91, 29.69], [-1.13, 0.88, 28.8], [-5.66, 0.37, 28.52], [-3.67, 0.35, 27.61], [-2.19, 1.82, 27.2], [-4.09, -2.01, 26.42]], "relaxed_positions_A": [[-4.01, -0.0, 6.68], [-5.97, -1.95, 6.63], [-2.03, 1.97, 8.53], [-1.97, 0.07, 8.54], [-3.94, 2.05, 8.54], [-4.01, 0.0, 10.58], [-5.97, -1.95, 10.57], [-2.04, 1.97, 12.54], [-1.96, 0.08, 12.54], [-3.93, 2.06, 12.54], [-4.01, 0.01, 14.52], [-5.97, -1.95, 14.52], [-2.04, 1.97, 16.51], [-1.96, 0.08, 16.51], [-3.93, 2.06, 16.51], [-4.01, 0.01, 18.5], [-5.97, -1.95, 18.5], [-2.04, 1.97, 20.46], [-1.95, 0.08, 20.5], [-3.93, 2.06, 20.5], [-4.03, -0.01, 22.47], [-5.95, -1.93, 22.45], [-2.1, 1.91, 24.36], [-1.95, 0.04, 24.38], [-3.97, 2.06, 24.38], [-8.02, -0.0, 6.68], [-1.96, -1.95, 6.63], [-6.04, 1.97, 8.53], [-5.98, 0.07, 8.54], [-3.95, -1.97, 8.54], [-8.02, 0.0, 10.58], [-1.96, -1.95, 10.57], [-6.06, 1.97, 12.54], [-5.97, 0.08, 12.54], [-3.94, -1.96, 12.54], [-8.02, 0.01, 14.52], [-5.96, 2.06, 14.52], [-6.06, 1.97, 16.51], [-5.97, 0.08, 16.51], [-3.94, -1.96, 16.51], [-8.02, 0.01, 18.5], [-5.96, 2.06, 18.5], [-6.05, 1.97, 20.48], [-5.97, 0.09, 20.48], [-3.93, -1.95, 20.48], [-7.98, 0.05, 22.45], [-1.99, -1.99, 22.49], [-5.86, 2.17, 24.46], [-6.03, 0.04, 24.52], [-3.98, -2.01, 24.52], [-3.45, -1.44, 38.23], [-1.65, -1.64, 37.49], [-0.17, -0.17, 37.06], [-6.21, -0.19, 36.44], [-2.66, -0.66, 35.86], [-0.64, -0.65, 35.09], [-3.18, -3.18, 34.75], [-5.18, 0.83, 33.88], [-1.65, 0.35, 33.46], [-3.66, -3.66, 32.64], [-2.14, -2.15, 32.22], [-4.14, 1.88, 31.39], [-4.62, -2.62, 30.93], [-2.62, -2.63, 30.14], [-1.12, -1.13, 29.73], [-3.14, 2.87, 28.85], [-3.64, -1.64, 28.5], [-1.65, -1.66, 27.66], [-0.17, -0.18, 27.26], [-6.03, -0.14, 26.44], [-5.45, 0.57, 38.23], [-3.65, 0.36, 37.49], [-2.17, 1.83, 37.06], [-4.21, -2.2, 36.44], [-4.66, 1.35, 35.86], [-2.64, 1.36, 35.09], [-5.18, -1.17, 34.75], [-3.18, -1.18, 33.88], [-3.65, 2.36, 33.46], [-5.66, -1.65, 32.64], [-4.15, -0.14, 32.22], [-2.13, -0.14, 31.39], [-6.63, -0.61, 30.93], [-4.62, -0.62, 30.14], [-3.11, 0.89, 29.77], [-1.13, 0.85, 28.85], [-5.64, 0.36, 28.5], [-3.68, 0.32, 27.64], [-2.21, 1.78, 27.26], [-4.17, -2.0, 26.44]], "largest_force_eV_per_A": 0.071}, "notes_on_the_results": {"warnings": ["The Fermi level has reached r²SCAN's own conduction band, whose carriers hold it back, so the barriers are less sure. The edges are read just behind the relaxed atoms."]}, "run_times": ["structure search with the learned potential PET-MAD and D3 (90 atoms): 228 s on 16 vCPUs (AMD EPYC).", "r²SCAN+rVV10 potentials and edges of a bulk crystal in our DFT code (5 atoms): 17 s on 16 vCPUs (Intel Xeon).", "HSE06 band edges of a bulk crystal in our DFT code (5 atoms): 19 s on 16 vCPUs (Intel Xeon).", "r²SCAN+rVV10 relaxation of a slab in our DFT code, 5 runs (40 to 90 atoms): 59 to 606 s each on 16 vCPUs (AMD EPYC, Intel Xeon).", "r²SCAN+rVV10 single point of a slab in our DFT code, 5 runs (40 to 90 atoms): 42 to 204 s each on 16 vCPUs (AMD EPYC, Intel Xeon)."]}